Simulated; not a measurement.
{"formula": "Al7Se10", "space_group": "R32", "property": "band gap", "method": {"name": "HSE06, without phonons or spin–orbit coupling, but for the values that name the coupling", "program": "dft", "known_error": "In our tests on 150 semiconductors to which it gave 1 to 4 eV, HSE06 missed the measured gap by 0.3 eV on average, and was up to about 1 eV too narrow in ionic ones."}, "notes": ["HSE06's band edges were sought on its k-mesh, at points where the ground state's bands lie at or near their edges, and where its own levels pointed to a narrower gap. So a place that symmetry doesn't fix is usually taken from those bands, and is only rough.", "Coordinates of k are in the reciprocal axes of the conventional cell."], "values": {"band_gap_eV": 3.05, "gap_type": "indirect, but nearly direct", "valence_top_at": "near k = (0, 0.04, 0.95)", "conduction_bottom_at": "near k = (0.05, 0, 0.76)", "least_direct_gap_eV": 3.06, "least_direct_gap_at": "near k = (0, 0, 0.8)", "band_gap_with_spin_orbit_eV": 3.02}, "structure": {"cell": {"a": 13.341, "c": 16.745}, "sites": [["Al", "6c", 0, 0, 0.0766], ["Al", "18f", 0.006, 0.5901, 0.7491], ["Al", "18f", 0.0789, 0.8846, 0.2716], ["Se", "6c", 0, 0, 0.3268], ["Se", "9d", 0.4174, 0, 0], ["Se", "9e", 0.8207, 0, 0.5], ["Se", "18f", 0.0317, 0.5664, 0.3912], ["Se", "18f", 0.0607, 0.1913, 0.1322]], "relaxed_in": "r²SCAN+rVV10", "starting_structure": "a guess, made by putting other elements into another crystal's structure, and relaxing or resizing it with learned potentials"}, "ground_state": {"method": "r²SCAN+rVV10", "program": "dft", "energy_above_hull_meV_per_atom": 6, "band_gap_eV": 2.55, "magnetic_order": "none"}, "notes_on_the_results": {"notes": ["At their nearest, the two edges' k-points lie 0.08 Å⁻¹ apart.", "The gap with spin–orbit coupling is HSE06's, less the 0.03 eV that the coupling takes from the gap in r²SCAN on this structure."]}, "run_times": {"this_property": ["HSE06 single point with band energies (34 atoms, 3×3×3 k-mesh, bands at 7 k-points): 2.7 min on 32 vCPUs (AMD EPYC).", "r²SCAN single point (34 atoms, 3×3×3 k-mesh): 43 s on 4 vCPUs (AMD EPYC).", "r²SCAN single point (34 atoms, 54 k-points): 20 s on 16 vCPUs (AMD EPYC).", "r²SCAN single point with band energies, 3 runs (34 atoms, 3×3×3 k-mesh): from 41 s (bands at 26 k-points) to 71 s (bands at 53 k-points) on 16 vCPUs (AMD EPYC), summing to 3.0 min.", "r²SCAN+SOC single point with band energies (34 atoms, 3×3×3 k-mesh, with a search for the band edges over many further k-points): 4.0 min on 16 vCPUs (AMD EPYC).", "Together these used 3.4 vCPU-hours.", "Of these, the runs added for a study of the band edges with spin–orbit coupling (methods run: r²SCAN, r²SCAN+SOC) used 2.0 vCPU-hours.", "A calculation may also rest on runs that weren't added for it."]}}